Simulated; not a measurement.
{"formula": "Mo6Mn6C", "space_group": "Fd-3m", "property": "magnetic ground state among collinear orders", "method": {"name": "r²SCAN", "program": "dft", "known_error": "On metals of V to Ni other than oxides and halides in our tests, it told rightly whether a magnet has a net moment or is an antiferromagnet in 82 of 96, made strong magnets' net moments 14% too large on average, and gave moments to 13 of 22 that have no magnetic order. Its competing phases and elements may have used any of our builds. Put on one zero, their energies agreed within 0.13 meV per atom in nine of ten, but about one magnetic run in fifty ended in another state."}, "notes": ["The moments are spins alone, and a site's is that within a sphere whose radius is about 0.4 of its atom's shortest bond.", "A label such as Mn1 counts that element's sites, in the structure's order.", "Moments that are too large can reverse the polarisation's sign, as they do in iron.", "In our tests r²SCAN made most magnetic metals' net moments too large, a few by over half. A weak moment can be several times too large, and even a large one may not be real."], "caution": "Some of these results are doubtful; see the notes after them.", "values": {"magnetic_order": "ferrimagnetic", "kind_of_order_is_decided_in_this_method": true, "net_moment_μB_per_formula_unit": 5.83, "magnetisation_T": 0.39, "site_moments_μB": {"Mo": -0.12, "Mn1": -2.38, "Mn2": 2.85, "C": 0.06}, "spin_polarisation_at_fermi_level_percent": -5, "list_of_orders": [{"order": "the ground state's order (spins opposed in all of the Mn1–Mn2 pairs at 2.42 Å and none of the Mn2–Mn2 pairs at 4.05 Å)", "energy_meV_per_magnetic_atom": 0}, {"order": "spins opposed in 7/8 of the Mn1–Mn2 pairs at 2.42 Å and 1/4 of the Mn2–Mn2 pairs at 4.05 Å", "energy_meV_per_magnetic_atom": 36}, {"order": "spins opposed in 3/4 of the Mn1–Mn2 pairs at 2.42 Å and half of the Mn2–Mn2 pairs at 4.05 Å", "energy_meV_per_magnetic_atom": 55}]}, "structure": {"origin_choice": 2, "cell": {"a": 11.147}, "sites": [["Mo", "48f", 0.4346, 0.125, 0.125], ["Mn", "16c", 0, 0, 0], ["Mn", "32e", 0.209, 0.209, 0.209], ["C", "8b", 0.375, 0.375, 0.375]], "relaxed_in": "r²SCAN", "starting_structure": "a guess, made by putting other elements into another crystal's structure, and relaxing or resizing it with learned potentials"}, "ground_state": {"method": "r²SCAN", "program": "dft", "energy_above_hull_meV_per_atom": 76}, "notes_on_the_results": {"notes": ["By their coarse meshes of k-points, the list's energies can be several meV off.", "The polarisation is averaged over about 0.1 eV, and is negative since it favours the minority spin.", "Spins are opposed in all of the Mn1–Mn2 pairs at 2.42 Å and in none of the Mn2–Mn2 pairs at 2.65 Å.", "This is the lowest state found from 36 collinear starts. The list's distances and energies, per Mn, are from rougher runs with fewer k-points, on the structure relaxed from parallel spins. Some spins of a parallel start turned over by themselves, so there is no relaxed parallel state to compare with. The list leaves out further states, from +70 up."]}}